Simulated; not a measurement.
{"material": "P4/mmm CoPt(100) on R-3m KTbS₂(10-11)", "family": "metals on semiconductors and insulators", "design": {"substrate": "KTbS2", "film": "CoPt", "fit": 1}, "method": "One abrupt interface between two stoichiometric slabs in vacuum, at 0 K, with the film strained to the substrate. Indices are on the axes of each space group's standard setting. Each crystal was relaxed beforehand in r²SCAN+rVV10 in VASP. The learned potential PET-MAD ranked its faces and endings, and with D3 chose the arrangement, and but for magnetic metals and some other magnets set the film's thinning and inner displacements and each slab's far face, which DFT holds as they are. r²SCAN+rVV10 in our DFT code (PAW, 480 eV, dipole correction) relaxed up to 6 Å on each side of the interface, and the same atoms of each slab alone, for up to three pairs of endings. The values are those of the pair with the highest work of separation less the cost of its two cuts, which is the potential's less what the bare slabs gain in DFT. Band edges are those of the unstrained bulk crystals in HSE06, plus any spin–orbit shift from r²SCAN in VASP, lined up by the atoms' potentials in each slab's middle, and followed to the interface along any field there.", "check_against_measurements": {"summary": "The barriers were compared with published measurements on 249 pairs, whatever face was measured and with a pair's two barriers related by its measured gap, and were 0.45 eV off for electrons and 0.53 for holes (root mean square), with the largest misses on wide gaps. Their differences between two substrates under one metal beat predicting none, though for electrons only narrowly without the gaps of over 5 eV, but those between two metals on one substrate didn't: they were 0.44 eV off against 0.38, though 70% of those measured at 0.2 eV or more had the right sign. The works were compared with those of 62 pairs, mostly from liquid drops on ceramics or glass and then raised by 28% (the median by which the solid metals' calculated surface energies exceed their liquids' measured surface tensions), and were 0.76 J/m² too high on average, most of all on nitrides, SiC and diamond, and their differences were worse than predicting none (1.04 against 0.54 J/m²). The dipole is unchecked. Where two metals' barriers were calculated to differ by 0.65 eV or more, the measured difference was typically a third of that, so a ranking of metals is the calculation's, and may not hold in real contacts. The 25 electron barriers that were calculated at 0.6 eV or less, with 1.5 eV or more for holes, were 0.5 eV too low on average. About a fifth of the library was added after this comparison: most of its magnets, ordered alloys and semimetals, every crystal of over 24 atoms, and those with Pr, Nd or a noble gas. Eleven electron barriers with those metals, seven of them Cr's, were then 0.77 eV off, or 0.43 without Cr on BN, which was 2.2 eV too low. Three more were stopped unfinished.", "properties": {"electron barrier": {"bar": "missed, with an error in a change of substrate of 0.63 eV, against a bar of 0.40 and 1.31 for predicting no change", "least_change_taken_as_resolved": "0.65 eV"}, "hole barrier": {"bar": "missed, with an error in a change of substrate of 0.80 eV, against a bar of 0.40 and 1.71 for predicting no change", "least_change_taken_as_resolved": "0.8 eV"}}, "failed": {"a barrier's change between two metals on one substrate": "an error of 0.44 eV, against a bar of 0.40 and 0.38 for predicting no change", "work of separation": "an error in a change of 1.04 J/m², against a bar of 0.45 and 0.54 for predicting no change"}}, "known_limit": "Against measurements of liquid metals on crystals with a gap, this method's works of separation did worse than predicting no change. They are those of ideal, clean faces, and can be many times the measured ones, above all on diamond, SiC and nitrides. Where our DFT code holds a lanthanide's 4f shell in the core, it uses pslibrary's PAW files with an added f projector. That projector was set by agreement with VASP, so a repeat in VASP isn't wholly independent.", "warnings": ["The 4f electrons of Tb are held in the core, as for a trivalent atom, by pslibrary's PAW files with an added f projector that was set by agreement with VASP.", "Nothing tests how far the two crystals would react in time, or whether this interface could be grown. Other faces, endings or oxygen contents can give very different values."], "caution": "Some of these results are doubtful; see the notes after them.", "substrate": {"formula": "KTbS2", "space_group": "R-3m", "lattice_lengths_A": [4.038, 4.038, 21.829], "face": "(10-11)", "cells_in_the_ending": 2, "outer_planes_before_relaxing": "K, S₂ at 0.8 Å, Tb₂ at 1.7 Å, S₂ at 2.6 Å", "on_the_relaxed_bare_face": "each element's outermost atom lies at a depth of 0.0 Å for K, 0.9 Å for S and 1.9 Å for Tb", "hse06_gap_eV": 3.14, "r2scan_rvv10_gap_without_spin_orbit_coupling_eV": 2.6, "spin_orbit_coupling_included": true, "bare_ionisation_energy_eV": 5.08, "bare_electron_affinity_eV": 1.94}, "film": {"formula": "CoPt", "space_group": "P4/mmm", "lattice_lengths_A": [2.672, 2.672, 3.711], "face": "(100)", "cells_in_the_ending": 1, "outer_planes_before_relaxing": "Pt, Co at 1.3 Å, Pt at 2.7 Å", "on_the_relaxed_bare_face": "each element's outermost atom lies at a depth of 0.0 Å for Pt and 1.3 Å for Co", "note": "The lattice lengths are the unstrained crystal's, and the bare levels the strained film's.", "bare_work_function_eV": 4.73}, "fit": "6 cells of CoPt(100) on 2 of KTbS₂(10-11), with [012] along [01-1-1], in 59.5 Å² and 108 atoms; the film is strained by +4.7% and −4.5% in the plane and −0.1% along its normal", "values": {"electron_barrier_eV": 1.5, "hole_barrier_eV": 1.64, "work_of_separation_J_per_m2": 1.36, "shortest_distance_across_A": 2.29, "interface_dipole_eV": 1.28}, "standard_errors": {}, "definitions": {"electron_barrier_eV": "The substrate's conduction edge less the Fermi level.", "hole_barrier_eV": "The Fermi level less the substrate's valence edge.", "work_of_separation_J_per_m2": "The energy to part the interface into two relaxed slabs, with the film still strained.", "shortest_distance_across_A": "The shortest distance between an atom of the substrate and one of the film.", "interface_dipole_eV": "How far joining raises the film's levels against the substrate's, from where a common vacuum level puts them."}, "search": ["the learned potential PET-MAD, with D3's dispersion, relaxed 32 placings of 2 pairs of endings, and has a work of separation of 1.53 J/m² for this one", "KTbS₂(10-11) is made neutral by a partly filled outer plane, and ends, before relaxing and in 2 cells of its face, in K, S₂ at 0.8 Å, Tb₂ at 1.7 Å, S₂ at 2.6 Å", "CoPt ends, before relaxing and in one cell of its face, in Pt, Co at 1.3 Å, Pt at 2.7 Å", "CoPt's (100) is (110) on the fcc-like axes that are often used for it", "the potential has no spin, and was given Y in place of Tb and Ni in place of Co", "in the search, ferromagnetic CoPt kept its bulk's structure throughout"], "other_endings": ["in the same DFT with CoPt ending in Co, Pt at 1.3 Å, Co at 2.7 Å, which ranks 0.21 J/m² behind: electron barrier 1.06 eV, hole barrier 2.08 eV, dipole +1.46 eV and work of separation 0.95 J/m², with a bare work function of 4.46 eV for CoPt and Co–S nearest across (its joined cell's furthest atom, of K, moved 1.43 Å; less sure, for a rearranged joined cell)"], "bonding": "shortest distance across 2.29 Å (Pt–S, the film's atom first); contacts within 1.17 times their covalent radii and 0.7 Å of both atoms' shortest: Pt–S 5.0 per nm² at 2.29–2.39 Å, Pt–Tb 6.7 per nm² at 3.04–3.65 Å, Pt–K 5.0 per nm² at 3.07–3.11 Å, Co–K 3.4 per nm² at 3.14–3.77 Å", "structure": {"cell_A": [[-2.019, 7.369, 0.0], [-8.076, 0.0, 0.0], [0.0, 0.0, 48.0]], "symbols": "K S S Tb Tb S S K K S S Tb Tb S S K K S S Tb Tb S S K K S S Tb Tb S S K K S S Tb Tb S S K K S S Tb Tb S S K Co Pt Co Pt Co Pt Co Pt Co Pt Co Pt Co Pt Co Pt Co Pt Co Pt Co Pt Co Pt Co Pt Co Pt Co Pt Co Pt Co Pt Co Pt Co Pt Co Pt Co Pt Co Pt Co Pt Co Pt Co Pt Co Pt Co Pt Co Pt Co Pt Co Pt", "substrate_atoms": 48, "positions_from_the_learned_potential_A": [[-6.08, 4.33, 7.16], [-4.07, 6.45, 8.04], [-8.04, 6.51, 8.0], [-8.09, 0.41, 9.07], [-4.02, 0.49, 9.11], [-6.08, 2.28, 9.79], [-2.0, 2.21, 9.85], [-4.0, 4.54, 10.57], [-8.12, 4.56, 10.55], [-2.01, 6.87, 11.55], [-6.07, 6.87, 11.56], [-6.06, 1.23, 12.38], [-2.01, 1.21, 12.39], [-4.04, 2.85, 13.3], [-8.08, 2.85, 13.3], [-2.02, 5.16, 14.11], [-6.06, 5.16, 14.11], [-6.06, 0.09, 14.92], [-2.02, 0.09, 14.92], [-4.04, 1.75, 15.83], [-8.08, 1.75, 15.83], [-2.02, 3.4, 16.75], [-6.06, 3.4, 16.75], [-8.08, 5.71, 17.56], [-4.04, 5.71, 17.56], [-4.04, 0.65, 18.37], [-8.08, 0.65, 18.37], [-2.02, 2.3, 19.29], [-6.06, 2.3, 19.29], [-8.08, 3.96, 20.2], [-4.04, 3.96, 20.2], [-6.06, 6.26, 21.01], [-2.02, 6.26, 21.01], [-2.02, 1.2, 21.83], [-6.06, 1.2, 21.83], [-8.07, 2.84, 22.82], [-4.04, 2.9, 22.73], [-6.06, 4.45, 23.76], [-2.01, 4.4, 23.71], [-3.94, 6.74, 24.38], [-8.17, 6.76, 24.27], [-8.06, 1.56, 25.33], [-4.06, 1.76, 25.12], [-6.09, 3.11, 26.42], [-2.02, 3.01, 26.42], [-3.94, 4.96, 26.92], [-8.18, 4.84, 26.59], [-6.23, 6.93, 26.77], [-1.4, 3.28, 40.84], [-2.58, 5.13, 39.5], [-1.4, 3.28, 38.17], [-2.58, 5.13, 36.83], [-1.4, 3.28, 35.5], [-2.58, 5.13, 34.17], [-1.4, 3.28, 32.83], [-2.58, 5.13, 31.5], [-1.4, 3.28, 30.16], [-2.58, 5.13, 28.83], [-4.09, 3.28, 40.84], [-5.27, 5.13, 39.5], [-4.09, 3.28, 38.17], [-5.27, 5.13, 36.83], [-4.09, 3.28, 35.5], [-5.27, 5.13, 34.17], [-4.09, 3.28, 32.83], [-5.27, 5.13, 31.5], [-4.09, 3.28, 30.16], [-5.27, 5.13, 28.83], [-3.75, 6.97, 40.84], [-2.91, 1.44, 39.5], [-3.75, 6.97, 38.17], [-2.91, 1.44, 36.83], [-3.75, 6.97, 35.5], [-2.91, 1.44, 34.17], [-3.75, 6.97, 32.83], [-2.91, 1.44, 31.5], [-3.75, 6.97, 30.16], [-2.91, 1.44, 28.83], [-6.78, 3.28, 40.84], [-7.96, 5.13, 39.5], [-6.78, 3.28, 38.17], [-7.96, 5.13, 36.83], [-6.78, 3.28, 35.5], [-7.96, 5.13, 34.17], [-6.78, 3.28, 32.83], [-7.96, 5.13, 31.5], [-6.78, 3.28, 30.16], [-7.96, 5.13, 28.83], [-6.45, 6.97, 40.84], [-5.6, 1.44, 39.5], [-6.45, 6.97, 38.17], [-5.6, 1.44, 36.83], [-6.45, 6.97, 35.5], [-5.6, 1.44, 34.17], [-6.45, 6.97, 32.83], [-5.6, 1.44, 31.5], [-6.45, 6.97, 30.16], [-5.6, 1.44, 28.83], [-9.14, 6.97, 40.84], [-8.3, 1.44, 39.5], [-9.14, 6.97, 38.17], [-8.3, 1.44, 36.83], [-9.14, 6.97, 35.5], [-8.3, 1.44, 34.17], [-9.14, 6.97, 32.83], [-8.3, 1.44, 31.5], [-9.14, 6.97, 30.16], [-8.3, 1.44, 28.83]], "relaxed_positions_A": [[-6.08, 4.33, 7.16], [-4.07, 6.45, 8.04], [-8.04, 6.51, 8.0], [-8.09, 0.41, 9.07], [-4.02, 0.49, 9.11], [-6.08, 2.28, 9.79], [-2.0, 2.21, 9.85], [-4.0, 4.54, 10.57], [-8.12, 4.56, 10.55], [-2.01, 6.87, 11.55], [-6.07, 6.87, 11.56], [-6.06, 1.23, 12.38], [-2.01, 1.21, 12.39], [-4.04, 2.85, 13.3], [-8.08, 2.85, 13.3], [-2.02, 5.16, 14.11], [-6.06, 5.16, 14.11], [-6.06, 0.09, 14.92], [-2.02, 0.09, 14.92], [-4.04, 1.75, 15.83], [-8.08, 1.75, 15.83], [-2.02, 3.4, 16.75], [-6.06, 3.4, 16.75], [-8.08, 5.71, 17.56], [-4.04, 5.71, 17.56], [-4.04, 0.65, 18.37], [-8.08, 0.65, 18.37], [-2.02, 2.3, 19.29], [-6.06, 2.3, 19.29], [-8.08, 3.96, 20.2], [-4.04, 3.96, 20.2], [-6.06, 6.26, 21.01], [-2.02, 6.26, 21.01], [-2.02, 1.2, 21.83], [-6.06, 1.2, 21.83], [-8.08, 2.83, 22.77], [-4.05, 2.88, 22.72], [-6.07, 4.46, 23.75], [-2.03, 4.42, 23.71], [-3.97, 6.76, 24.4], [-8.17, 6.78, 24.3], [-8.08, 1.59, 25.34], [-4.08, 1.7, 25.12], [-6.09, 3.17, 26.31], [-2.04, 3.14, 26.27], [-4.0, 4.98, 26.96], [-8.16, 4.93, 26.67], [-6.17, 7.04, 27.06], [-1.39, 3.3, 40.96], [-2.57, 5.14, 39.63], [-1.39, 3.3, 38.3], [-2.57, 5.14, 36.96], [-1.39, 3.3, 35.63], [-2.57, 5.14, 34.29], [-1.42, 3.29, 32.88], [-2.54, 5.31, 31.56], [-1.33, 3.31, 30.37], [-2.61, 5.06, 28.89], [-4.08, 3.3, 40.96], [-5.26, 5.14, 39.63], [-4.08, 3.3, 38.3], [-5.26, 5.14, 36.96], [-4.08, 3.3, 35.63], [-5.26, 5.14, 34.29], [-4.03, 3.31, 32.93], [-5.28, 5.16, 31.61], [-3.9, 3.32, 30.48], [-5.29, 4.79, 28.96], [-3.75, 6.99, 40.96], [-2.91, 1.46, 39.63], [-3.75, 6.99, 38.3], [-2.91, 1.46, 36.96], [-3.75, 6.99, 35.63], [-2.91, 1.46, 34.29], [-3.75, 6.97, 33.04], [-2.94, 1.29, 31.61], [-3.83, 7.01, 30.02], [-2.75, 1.75, 28.88], [-6.78, 3.3, 40.96], [-7.95, 5.14, 39.63], [-6.78, 3.3, 38.3], [-7.95, 5.14, 36.96], [-6.78, 3.3, 35.63], [-7.95, 5.14, 34.29], [-6.82, 3.29, 32.92], [-7.96, 5.23, 31.61], [-6.87, 3.27, 30.42], [-8.01, 5.01, 28.96], [-6.44, 6.99, 40.96], [-5.6, 1.46, 39.63], [-6.44, 6.99, 38.3], [-5.6, 1.46, 36.96], [-6.44, 6.99, 35.63], [-5.6, 1.46, 34.29], [-6.45, 6.97, 33.02], [-5.62, 1.41, 31.64], [-6.42, 6.98, 30.19], [-5.44, 1.77, 28.97], [-9.13, 6.99, 40.96], [-8.29, 1.46, 39.63], [-9.13, 6.99, 38.3], [-8.29, 1.46, 36.96], [-9.13, 6.99, 35.63], [-8.29, 1.46, 34.29], [-9.11, 7.01, 33.03], [-8.32, 1.32, 31.57], [-8.97, 7.07, 30.05], [-8.16, 1.57, 28.86]], "largest_force_eV_per_A": 0.035}, "notes_on_the_results": {"warnings": ["KTbS₂'s bare levels, and so the dipole, are those of its partly filled plane, and may be far from a real surface's. So may the line-up, where the crystals hardly bond."]}, "run_times": ["structure search with the learned potential PET-MAD and D3 (108 atoms): 269 s on 16 vCPUs (AMD EPYC).", "r²SCAN+rVV10 potentials and edges of a bulk crystal in our DFT code (4 atoms): 4 s on 16 vCPUs (AMD EPYC).", "HSE06 band edges of a bulk crystal in our DFT code (4 atoms): 38 s on 16 vCPUs (Intel Xeon).", "r²SCAN+rVV10 relaxation of a slab in our DFT code, 6 runs (48 to 108 atoms): 54 to 3,809 s each on 16 vCPUs (AMD EPYC, Intel Xeon).", "r²SCAN+rVV10 single point of a slab in our DFT code, 2 runs (108 atoms): 618 to 863 s each on 60 vCPUs (AMD EPYC, Intel Xeon).", "r²SCAN+rVV10 single point of a slab in our DFT code, 3 runs (48 to 60 atoms): 65 to 502 s each on 16 vCPUs (AMD EPYC, Intel Xeon).", "r²SCAN+rVV10 single point of a slab in our DFT code, with no result as it stopped with an error, 4 runs: 1,005 to 1,407 s each on 16 vCPUs (Intel Xeon)."]}